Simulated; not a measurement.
{"property": "local vibrational modes of a defect", "host": "polar orthorhombic HfO₂", "formula": "HfO2", "defect": "N on a site of O paired with an interstitial H", "symbol": "N_O–H_i", "charge": "-2", "space_group_of_the_host": "Pca2_1", "series": ["Local modes of an interstitial H paired with another defect, in polar orthorhombic HfO₂", "Local modes of N_O–H_i in polar orthorhombic HfO₂, by charge", "Local modes of N_O–H_i(-2) across hosts"], "method": "Every value is calculated by DFT, and not measured, in the plane-wave PAW program VASP 6.6.1, and is in the meta-GGA r²SCAN unless it's under another method's name. The cell has 96 sites, on the lattice of r²SCAN in our DFT code, with one mean-value k-point, a cutoff of 500 eV and the PAW files H_GW, Hf_sv_GW, N_GW_new and O_GW_new. Its charge has a uniform background, and its forces no correction for that. Each run began with a rough one in PBEsol, from neutral atoms, whose mismatch in charge can set off a BRMIX warning there. The form and spin that it starts from were the lowest at this charge in HSE06, in a search of many sites, shapes and spins in our DFT code, on an earlier build, in which this charge is stable for some Fermi levels. That leaves out states whose carrier spreads into the host's bands. Such a search misses a lower form in about 4% of cases. r²SCAN relaxed that start, and moved each light atom (H#2 and N#1) by ±0.02 Å along three axes. The other force constants began as the perfect supercell's in r²SCAN, with guessed springs for new bonds. Those that a local mode needs were then calculated, by further moves along it, until at least 95% of it lay along calculated moves. That analysis is by our own code. To compare methods, the screened hybrid HSE06 and the GGAs PBEsol and RPBE were each set to relax the defect in that cell, and to move it there along the highest of those modes, up to three (only the highest of a degenerate set), allowing for a small change in their shape. All keep that one lattice. Each method's own would change its values. There is no dispersion term, spin–orbit coupling, temperature or zero-point expansion of the lattice.", "lab_check": "For modes of H, r²SCAN passed a check against 43 measured lines, mostly stretches, in Si, Ge, III–V and II–VI compounds and oxides. Taking the anharmonic fundamental where one is given, it was 3.3% off on average and 12% at worst, and its changes between defects in one host were 15% off, with the right sign in all 61 that were over 3%. Ten of those stretches have only a harmonic value, which was 5% too high on average. With the same anharmonic shifts, HSE06 was about 4% off (mostly too high), PBEsol 6% (mostly too low) and RPBE 3%. For modes of heavier atoms, r²SCAN passed a check against 45 measured lines in semiconductors, with none in an oxide. It found no mode for one. Its harmonic values of the rest were 2.0% off on average and 9% at worst, and its changes between defects in one host were 8% off, with the right sign in 269 of the 270 that were over 3%. HSE06 was about 2% off, and PBEsol and RPBE 3 to 4% too low. Over both H and heavier atoms, 45 isotope shifts were 4.6% off. Most of the measured lines were read in abstracts, reviews and tables, and no mode in a gap of the host's bands was among them.", "known_error": "In 95 defects in oxides, nitrides and other crystals with wide gaps, a cell of about twice this size changed local modes by 0.5% on average and 2.6% at most, but for one that relaxed otherwise. A 2×2×2 k-mesh changed those of about 120 defects by 0.2% on average and 3% at most. Harder PAW files at 950 eV changed 115 defects' modes by 0.5% on average and 7% at most. Moving every atom changed three defects' by at most 0.2%. A mode near a band's edge can count as local in one cell and not in another, and one can be missed if it's weakly localised, above all in a gap, or if it lies mostly on a displaced neighbour. Under 1,000 cm⁻¹ HSE06's values, which come from its forces, are now and then rough. ", "definitions": "A local mode here lies outside the perfect crystal's phonon bands (over 1% above their top, or in a gap and 2.5% clear of them), and has at least 30% of its kinetic energy on the light atoms and their neighbours. The defect's other atoms may have modes of their own, which are given apart, and only where they were calculated and lie over 2% above the bands. The point group is that of the atoms within about 3 Å of the defect, to 0.05 Å. Modes that it makes degenerate are given as one, at their mean, since the cell's shape and its k-points can split them, and can lower the point group too. Wavenumbers are harmonic unless they're called anharmonic, and are for each element's commonest isotope. Whether a mode shows in infrared absorption or Raman scattering isn't calculated. A light atom's force constants and own wavenumbers are with every other atom held, along its three principal axes, and aren't lines of a spectrum. Its quartiles are those of the wavenumbers among which its kinetic energy along that axis is shared once all atoms move. Inside the host's bands these are rough, since they rest mostly on the perfect crystal's force constants, and are no sharp lines. A small v is a vacancy.", "structure_in_r²SCAN": {"shape": "One N lies on a 4-fold site of O, with 4 Hf at 2.09 to 2.15 Å, 1 H at 2.57 Å and 3 O at 2.61 to 2.65 Å. One H lies between the sites, with 2 Hf at 1.96 to 2.02 Å and 5 O at 2.14 to 2.31 Å. Those two atoms are 2.57 Å apart. Of the host's other atoms, these have drawn together: O–Hf from 3.25 to 2.43 Å.", "point_group": "C1", "atoms_Å": {"N#1": "0.000 0.000 0.000", "H#2": "0.996 1.543 1.793", "Hf#3": "1.148 1.284 3.729", "Hf#4": "-0.954 1.309 1.322", "Hf#5": "-1.403 -0.983 -1.225", "O#6": "0.377 2.694 0.097", "Hf#7": "1.117 1.272 -1.312", "Hf#8": "1.473 -0.951 1.237", "O#9": "0.039 -0.247 2.636", "O#10": "-0.641 2.268 3.206", "O#11": "2.771 0.281 2.543", "O#12": "2.031 3.074 3.180", "Hf#13": "1.486 3.947 1.286", "O#14": "0.116 -0.074 -2.603"}, "largest_force_left_eV/Å": 0.01}, "electrons_in_r²SCAN": {"net_spin_μB": 0, "least_gap_within_one_spin_at_the_k_point_eV": 4.24, "energies_of_other_net_spins_above_it_unrelaxed_eV": {"2 μB": 4.39}}, "top_of_the_host's_phonon_bands_in_r²SCAN": "786 cm⁻¹, from the force constants of a perfect cell of 144 sites. Those lack the long-range field of the longest longitudinal optical waves, which may lie higher, or in a gap. Without that field a gap among the optical bands can also close, and a mode in it then isn't listed.", "local_modes": [{"r²SCAN_wavenumber_cm⁻¹": 1553, "degeneracy": 1, "lies": "97% above the host's phonon bands", "shares_of_its_kinetic_energy": {"H#2": 0.98}, "moves_for_a_longest_of_1": {"H#2": "0.24 -0.29 0.92"}, "changes_of_bonds_with_those_moves": {"H#2–Hf#3": -0.97, "H#2–Hf#4": 0.41, "H#2–O#6": 0.99, "H#2–O#9": -0.5, "H#2–O#10": -0.31, "H#2–O#11": -0.66, "H#2–O#12": -0.47, "H#2–Hf#13": 0.42, "N#1–H#2": 0.57}, "isotopes_in_r²SCAN": [{"change": "D in place of H at H#2", "wavenumber_cm⁻¹": 1110, "shift_cm⁻¹": -442.7, "ratio_of_H's_to_D's": 1.399}], "by_method_cm⁻¹": {"r²SCAN": 1553, "HSE06": 1543, "PBEsol": 1493, "RPBE": 1533}, "methods'_range_as_%_of_their_mean": 3.9}, {"r²SCAN_wavenumber_cm⁻¹": 1302, "degeneracy": 1, "lies": "65% above the host's phonon bands", "shares_of_its_kinetic_energy": {"H#2": 0.96}, "moves_for_a_longest_of_1": {"H#2": "0.95 0.25 -0.17"}, "changes_of_bonds_with_those_moves": {"H#2–Hf#3": 0.12, "H#2–Hf#4": 0.91, "H#2–O#9": 0.71, "H#2–O#10": 0.73, "H#2–O#11": -0.56, "H#2–O#12": -0.52, "H#2–Hf#13": -0.46, "N#1–H#2": 0.41}, "isotopes_in_r²SCAN": [{"change": "D in place of H at H#2", "wavenumber_cm⁻¹": 943, "shift_cm⁻¹": -358.2, "ratio_of_H's_to_D's": 1.38}], "by_method_cm⁻¹": {"r²SCAN": 1302, "HSE06": 1312, "PBEsol": 1253, "RPBE": 1250}, "methods'_range_as_%_of_their_mean": 4.8}, {"r²SCAN_wavenumber_cm⁻¹": 1105, "degeneracy": 1, "lies": "40% above the host's phonon bands", "shares_of_its_kinetic_energy": {"H#2": 0.9, "O#9": 0.04, "O#10": 0.02}, "moves_for_a_longest_of_1": {"H#2": "0.20 -0.92 -0.35"}, "changes_of_bonds_with_those_moves": {"H#2–Hf#3": 0.21, "H#2–O#6": 0.29, "H#2–O#9": -0.57, "H#2–O#10": 0.69, "H#2–O#11": -0.56, "H#2–O#12": 0.76, "H#2–Hf#13": 0.77, "N#1–H#2": -0.74}, "isotopes_in_r²SCAN": [{"change": "D in place of H at H#2", "wavenumber_cm⁻¹": 838, "shift_cm⁻¹": -266.5, "ratio_of_H's_to_D's": 1.318}], "by_method_cm⁻¹": {"r²SCAN": 1105, "HSE06": 1115, "PBEsol": 1039, "RPBE": 1053}, "methods'_range_as_%_of_their_mean": 7.1}], "light_atoms_in_r²SCAN": [{"atom": "H#2", "neighbours_Å": {"Hf#3": 1.959, "Hf#4": 2.019, "O#6": 2.141, "O#9": 2.197, "O#10": 2.28, "O#11": 2.304, "O#12": 2.311, "Hf#13": 2.506}, "principal_axes": [{"axis": "-0.24 0.29 -0.93", "force_constant_eV/Å²": 8.78, "own_wavenumber_cm⁻¹": 1539, "quartiles_cm⁻¹": [1550, 1550, 1550]}, {"axis": "-0.96 -0.23 0.18", "force_constant_eV/Å²": 6.07, "own_wavenumber_cm⁻¹": 1280, "quartiles_cm⁻¹": [1300, 1300, 1300]}, {"axis": "0.16 -0.93 -0.33", "force_constant_eV/Å²": 4.15, "own_wavenumber_cm⁻¹": 1059, "quartiles_cm⁻¹": [1100, 1100, 1100]}], "harmonic_zero_point_energy_saved_by_D_meV": 69}, {"atom": "N#1", "neighbours_Å": {"Hf#4": 2.09, "Hf#5": 2.106, "Hf#7": 2.142, "Hf#8": 2.146, "H#2": 2.567, "O#14": 2.607}, "principal_axes": [{"axis": "-0.39 -0.29 -0.87", "force_constant_eV/Å²": 23.8, "own_wavenumber_cm⁻¹": 680, "quartiles_cm⁻¹": [620, 720, 760]}, {"axis": "-0.91 0.00 0.41", "force_constant_eV/Å²": 19.9, "own_wavenumber_cm⁻¹": 621, "quartiles_cm⁻¹": [530, 630, 720]}, {"axis": "0.12 -0.96 0.26", "force_constant_eV/Å²": 16.4, "own_wavenumber_cm⁻¹": 564, "quartiles_cm⁻¹": [470, 550, 620]}]}], "bonds_by_method_Å": {"mean from H#2 to Hf#3 and Hf#4": {"r²SCAN": 1.989, "HSE06": 1.991, "PBEsol": 2.003, "RPBE": 2.004}, "mean from N#1 to Hf#4, Hf#5, Hf#7 and Hf#8": {"r²SCAN": 2.121, "HSE06": 2.119, "PBEsol": 2.119, "RPBE": 2.119}}, "host_crystal": {"primitive_cell_Å": ["0.0000 5.0301 0.0000", "0.0000 0.0000 5.0588", "5.2461 0.0000 0.0000"], "supercell_matrices": {"96 sites": [[0, 0, 2], [1, 2, 0], [-2, 0, 1]]}}, "run_times": ["r²SCAN relaxation, force constants and local modes, in VASP, in the small cell (97 atoms): 3,031 s on 32 vCPUs (AMD EPYC).", "HSE06 relaxation and displacements, in VASP, in the small cell (97 atoms): 6,009 s on 32 vCPUs (AMD EPYC).", "PBEsol relaxation and displacements, in VASP, in the small cell (97 atoms): 779 s on 16 vCPUs (AMD EPYC).", "RPBE relaxation and displacements, in VASP, in the small cell (97 atoms): 1,718 s on 16 vCPUs (Intel Xeon).", "r²SCAN single point at another spin, in VASP, in the small cell (97 atoms): 165 s on 32 vCPUs (Intel Xeon)."]}